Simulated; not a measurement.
{"material": "amorphous Sr₄₇Si₂₆Al₂₀Y₇ oxide", "family": "silicate, aluminate and oxynitride glasses", "design": {"Al": 20, "Mg": 0, "Sr": 47, "La": 0, "Y": 7, "Sc": 0, "Ta": 0, "Ti": 0, "nitrogen": 0}, "nominal_atomic_percent": {"Sr": 19.62, "Si": 10.86, "Al": 8.35, "Y": 2.92, "O": 58.25}, "method": "One small cell of this glass, which a learned potential quenched from the melt. r²SCAN in the DFT code relaxed the atoms without spin, in a cell whose volume the potential had set, and HSE06 was run on the result. A gap lies between a cell's highest filled and lowest empty levels at Γ, so tail and defect states count. The formation energy is from the elements' crystals and O₂ and N₂ molecules, with no correction. The quench is many orders of magnitude faster than any real melt's, and the glass has no hydrogen or pores, so a deposited film may be denser or lighter. This composition may crystallise or unmix when it is really melted.", "check_against_measurements": "None of these values has been checked against measurements.", "atoms_in_the_cell": {"Al": 8, "O": 49, "Si": 9, "Sr": 16, "Y": 2}, "shows_crystalline_order": false, "formation_energy_ev_per_atom": -3.212, "r2scan_gap_ev": 3.988, "hse06_gap_ev": 5.004, "relaxation": {"converged": true, "steps": 9, "energy_change_ev": -0.133, "largest_force_left_ev_per_angstrom": 0.037}, "structure_from_the_learned_potential": {"cubic_cell_side_angstrom": 10.811, "positions_angstrom": {"Al": [[8.394, 2.917, 6.363], [10.392, 1.096, 4.334], [6.651, 5.614, 5.914], [0.824, 4.701, 10.595], [1.455, 7.58, 9.36], [10.523, 2.675, 8.591], [7.972, 1.612, 10.621], [1.594, 1.176, 6.546]], "O": [[7.103, 2.011, 7.063], [7.513, 6.345, 7.333], [1.696, 6.71, 4.598], [6.454, 8.715, 7.922], [1.299, 3.731, 1.215], [9.372, 2.178, 9.78], [2.898, 2.15, 2.546], [3.797, 8.463, 6.24], [5.202, 10.793, 5.477], [0.597, 1.222, 8.024], [9.539, 3.709, 7.499], [6.817, 6.719, 4.516], [2.343, 2.722, 6.167], [5.126, 4.818, 9.586], [1.29, 0.954, 0.818], [7.096, 10.249, 2.611], [9.057, 8.508, 7.392], [8.112, 7.568, 2.352], [7.518, 0.09, 9.942], [9.543, 10.674, 3.432], [1.241, 7.29, 7.62], [9.995, 5.289, 10.747], [3.783, 4.581, 3.108], [1.976, 6.021, 10.121], [2.981, 8.567, 1.368], [0.389, 2.11, 3.095], [10.322, 5.331, 4.21], [6.696, 2.809, 10.392], [4.329, 2.344, 9.109], [0.166, 8.349, 10.223], [8.038, 7.407, 9.69], [4.439, 10.379, 0.076], [5.467, 7.378, 2.396], [4.434, 3.359, 0.824], [2.947, 9.802, 4.335], [7.489, 4.169, 5.461], [0.259, 7.25, 2.365], [4.954, 5.355, 6.282], [5.374, 2.351, 3.207], [10.341, 7.951, 4.863], [9.316, 2.208, 5.062], [6.999, 5.177, 2.159], [2.895, 10.791, 6.879], [0.625, 0.226, 5.416], [8.407, 1.487, 1.539], [2.711, 8.887, 9.463], [1.029, 3.641, 9.211], [4.823, 7.786, 10.397], [9.284, 9.772, 1.034]], "Si": [[5.159, 3.287, 10.144], [3.827, 10.016, 5.716], [8.552, 10.764, 2.11], [3.712, 8.91, 10.791], [4.23, 3.165, 2.449], [7.777, 7.838, 8.115], [6.858, 6.636, 2.811], [1.399, 2.21, 1.792], [0.192, 6.781, 3.891]], "Sr": [[6.725, 8.968, 0.44], [3.018, 4.263, 8.013], [8.52, 3.617, 3.137], [8.087, 8.98, 4.696], [0.94, 9.607, 2.054], [2.572, 0.738, 9.606], [5.261, 2.637, 5.612], [4.099, 6.864, 4.341], [4.699, 10.754, 2.741], [7.968, 4.727, 9.494], [4.655, 7.193, 8.098], [5.954, 0.302, 8.181], [1.635, 4.026, 4.24], [9.767, 10.221, 9.262], [4.036, 5.963, 0.907], [10.047, 6.093, 6.707]], "Y": [[1.404, 8.693, 5.9], [9.613, 7.287, 0.701]]}}, "structure_relaxed_by_dft": {"cubic_cell_side_angstrom": 10.811, "positions_angstrom": {"Al": [[8.411, 2.905, 6.354], [10.38, 1.084, 4.29], [6.639, 5.597, 5.935], [0.834, 4.72, 10.544], [1.449, 7.624, 9.399], [10.536, 2.695, 8.585], [7.996, 1.636, 10.63], [1.563, 1.168, 6.533]], "O": [[7.148, 1.969, 7.056], [7.482, 6.331, 7.371], [1.707, 6.708, 4.624], [6.428, 8.713, 8.054], [1.249, 3.739, 1.175], [9.378, 2.249, 9.786], [2.855, 2.143, 2.493], [3.807, 8.451, 6.306], [5.195, 10.809, 5.583], [0.563, 1.218, 8.012], [9.556, 3.715, 7.475], [6.804, 6.73, 4.566], [2.334, 2.703, 6.164], [5.136, 4.826, 9.586], [1.25, 0.973, 0.746], [7.081, 10.24, 2.591], [9.007, 8.508, 7.379], [8.111, 7.534, 2.398], [7.565, 0.112, 9.941], [9.551, 10.649, 3.39], [1.142, 7.424, 7.662], [10.01, 5.321, 10.677], [3.79, 4.536, 3.125], [1.987, 6.054, 10.112], [3.041, 8.755, 1.379], [0.368, 2.112, 3.058], [10.335, 5.331, 4.215], [6.702, 2.823, 10.392], [4.346, 2.355, 9.12], [0.219, 8.409, 10.342], [8.107, 7.402, 9.696], [4.523, 10.396, 10.756], [5.458, 7.38, 2.452], [4.418, 3.378, 0.815], [2.98, 9.783, 4.376], [7.493, 4.16, 5.471], [0.285, 7.207, 2.36], [4.94, 5.325, 6.313], [5.328, 2.262, 3.154], [10.35, 7.941, 4.859], [9.32, 2.199, 5.04], [6.951, 5.15, 2.258], [2.827, 10.751, 6.888], [0.605, 0.217, 5.392], [8.427, 1.488, 1.545], [2.735, 8.891, 9.47], [1.067, 3.658, 9.158], [4.816, 7.766, 10.456], [9.226, 9.746, 1.006]], "Si": [[5.173, 3.305, 10.157], [3.833, 9.999, 5.762], [8.533, 10.756, 2.091], [3.76, 8.954, 10.77], [4.208, 3.13, 2.43], [7.76, 7.827, 8.142], [6.842, 6.628, 2.853], [1.359, 2.217, 1.738], [0.209, 6.772, 3.899]], "Sr": [[6.748, 8.965, 0.407], [3.094, 4.203, 7.975], [8.585, 3.665, 3.111], [8.096, 8.972, 4.664], [0.875, 9.585, 1.894], [2.581, 0.741, 9.574], [5.342, 2.579, 5.545], [4.109, 6.849, 4.397], [4.641, 10.683, 2.691], [7.987, 4.705, 9.445], [4.643, 7.171, 8.17], [5.953, 0.33, 8.248], [1.631, 3.994, 4.223], [9.77, 10.228, 9.256], [4.034, 5.961, 0.949], [10.023, 6.126, 6.729]], "Y": [[1.392, 8.719, 5.9], [9.599, 7.274, 0.713]]}}, "run_times": ["a learned potential's quench at 7 K/ps in LAMMPS, 4 melts to a run, 4 runs (400 to 402 atoms): 2,255 to 2,712 s each on 4 vCPUs (Intel Xeon).", "a learned potential's quench of 6 small cells in LAMMPS (79 atoms): 144 s on 4 vCPUs (Intel Xeon).", "r²SCAN relaxation, 6 runs (79 to 84 atoms): 38 to 77 s each on 16 vCPUs (AMD EPYC, Intel Xeon).", "r²SCAN single point, 6 runs (79 to 84 atoms): 9 to 16 s each on 16 vCPUs (AMD EPYC, Intel Xeon).", "HSE06 single point, 6 runs (79 to 84 atoms): 16 to 37 s each on 16 vCPUs (AMD EPYC, Intel Xeon)."]}